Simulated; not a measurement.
{"formula": "Fr2HgF5", "space_group": "P4/mmm", "property": "magnetic ground state among collinear orders", "method": {"name": "r²SCAN", "program": "dft", "known_error": "On insulators without a U in our tests, it told rightly whether a magnet has a net moment or is an antiferromagnet in 124 of 135, missed measured ordered moments by 0.4 μB on average, and gave an order to 9 of 22 that really have none."}, "notes": ["The moments are spins alone, and a site's is that within a sphere whose radius is about 0.4 of its atom's shortest bond.", "A label such as F2 counts that element's sites, in the structure's order.", "The values with spin–orbit coupling rest on a further run, with no atom moved and the spins started along c. All the others leave it out.", "Nearly all the compounds of Fr from which the hull is built are copies of like elements' compounds, so a missing competing phase is likelier than usual."], "caution": "Some of these results are doubtful; see the notes after them.", "values": {"magnetic_order": "antiferromagnetic", "kind_of_order_is_decided_in_this_method": true, "net_moment_μB_per_formula_unit": 0.0, "site_moments_μB": {"Hg": [0.33, -0.33], "F2": [0.17, -0.17]}, "with_spin_orbit": {"sizes_of_spin_moments_μB": {"Hg": 0.34, "F": {"from": 0.0, "to": 0.17}}}, "without_it_on_the_same_k_points": {"sizes_of_spin_moments_μB": {"Hg": 0.33, "F": {"from": 0.0, "to": 0.17}}}, "list_of_orders": [{"order": "the ground state's order (spins opposed in all of the Hg–Hg pairs at 4.69 Å and all at 6.49 Å)", "energy_meV_per_magnetic_atom": -3.5}, {"order": "spins opposed in none of the Hg–Hg pairs at 4.69 Å and all at 6.49 Å", "energy_meV_per_magnetic_atom": -2.6}, {"order": "spins opposed in all of the Hg–Hg pairs at 4.69 Å and half at 6.49 Å", "energy_meV_per_magnetic_atom": -2.2}, {"order": "spins opposed in none of the Hg–Hg pairs at 4.69 Å and half at 6.49 Å", "energy_meV_per_magnetic_atom": -1.3}, {"order": "parallel spins", "energy_meV_per_magnetic_atom": 0}]}, "structure": {"cell": {"a": 6.494, "c": 4.689}, "sites": [["Fr", "2e", 0, 0.5, 0.5], ["Hg", "1a", 0, 0, 0], ["F", "1b", 0, 0, 0.5], ["F", "4j", 0.2278, 0.2278, 0]], "relaxed_in": "r²SCAN", "starting_structure": "a guess, made by putting other elements into another crystal's structure, with its cell estimated from like compounds, by learned potentials and a fit to DFT's volumes"}, "ground_state": {"method": "r²SCAN", "program": "dft", "energy_above_hull_meV_per_atom": 0}, "notes_on_the_results": {"notes": ["By their coarse meshes of k-points, the list's energies can be several meV off.", "Spins are opposed in all of the Hg–Hg pairs at 4.69 Å and in all at 6.49 Å. The spins form alternating (111) layers, 3.3 Å apart. The pairs that F bridges at over 140° are Hg–F–Hg at 4.69 Å (180°), all opposed.", "This is the lowest state found from seven collinear starts. The list's distances and energies, per Hg, are from rougher runs with fewer k-points, on the structure relaxed from parallel spins. With the full k-points, and relaxed only where that promised a gain, this state lies 3.4 meV per Hg below parallel spins. Relaxing this order promised next to no gain, so its structure is the one to which the parallel start relaxed. The list leaves out further states, from −0.9 up.", "In r²SCAN, a gap as narrow as this crystal's is often half the real one, or less."]}}